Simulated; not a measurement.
{"formula": "GeTa3(PO4)6", "space_group": "R3", "property": "effective masses", "method": {"name": "r²SCAN without spin–orbit coupling or phonons, as the bare bands' conductivity masses, averaged over each edge's carriers at 300 K", "program": "The DFT code and BoltzTraP2 26.3.1", "known_error": "We have no test on magnets or on bands as narrow as its electrons' and holes', whose masses depend strongly on the functional, and whose real carriers often hop as small polarons."}, "notes": ["A carrier's mass is the harmonic mean over directions.", "The distance to the next band is the least at one k-point, among the states within 0.1 eV of the edge.", "A density-of-states mass is that of one band with both spins which would hold as many carriers.", "Spin–orbit coupling on its heavy atoms can change the masses markedly.", "The moments are held in their order, which a real crystal may have lost at 300 K. Another order, even of nearly the same energy, can halve or double a heavy mass.", "Coordinates of k are in the reciprocal axes of the conventional cell.", "The remaining notes are on the crystal's structure and ground state.", "The magnetic orders were compared without spin–orbit coupling, which is strong on Ta, and can change which is lowest.", "r²SCAN can choose the wrong magnetic order, or give one to a crystal that really has none."], "caution": "Some of these results are doubtful; see the notes after them.", "values": {"electron_mass_mₑ": 3.3, "electron_masses_by_direction_mₑ": {"in the ab plane": 3.4, "along c": 3.2}, "electron_density_of_states_mass_mₑ": 5.6, "effective_density_of_conduction_states_at_300_K_per_cm3": 3.3e+20, "conduction_bottom_at": "zone-boundary point k = (0, 0.5, 1)", "distance_to_the_next_conduction_band_of_its_spin_eV": 0.04, "distance_to_the_conduction_bottom_of_the_other_spin_eV": 0.14, "hole_mass_mₑ": 10, "hole_masses_by_direction_mₑ": {"in the ab plane": 16, "along c": 5.6}, "hole_density_of_states_mass_mₑ": 8.2, "effective_density_of_valence_states_at_300_K_per_cm3": 5.8e+20, "valence_top_at": "near k = (0.14, 0.14, 0)", "distance_to_the_next_valence_band_of_its_spin_eV": "over 3", "distance_to_the_valence_top_of_the_other_spin_eV": "over 3"}, "structure": {"cell": {"a": 8.588, "c": 21.866}, "sites": [["Ge", "3a", 0, 0, -0.0011], ["Ta", "3a", 0, 0, 0.2154], ["Ta", "3a", 0, 0, 0.4975], ["Ta", "3a", 0, 0, 0.712], ["P", "9b", 0.0097, 0.7293, 0.1015], ["P", "9b", 0.0154, 0.2994, 0.6067], ["O", "9b", -0.0057, 0.1881, 0.2636], ["O", "9b", 0.0286, 0.2033, 0.5491], ["O", "9b", 0.049, 0.8307, 0.76], ["O", "9b", 0.0605, 0.8574, 0.0473], ["O", "9b", 0.1646, 0.6918, 0.1106], ["O", "9b", 0.1595, 0.4557, 0.328], ["O", "9b", 0.1561, 0.6746, 0.8274], ["O", "9b", 0.1942, 0.4711, 0.6146]], "relaxed_in": "r²SCAN", "starting_structure": "a guess, made by putting other elements into another crystal's structure, and relaxing or resizing it with learned potentials"}, "ground_state": {"method": "r²SCAN", "program": "dft", "energy_above_hull_meV_per_atom": 7, "magnetic_order": "ferromagnetic"}, "notes_on_the_results": {"notes": ["Holes, whose edge lies at a point near k = (0.14, 0.14, 0): 16.3 mₑ in the ab plane and 5.63 along c, with a harmonic mean of 9.98. Their density-of-states mass, that of one band with both spins which would hold as many carriers as all their valleys do, is 8.16 mₑ. At the edge's own wavevector, the next band of its spin lies 4.37 eV lower. Among the states within 0.1 eV of the edge, that vertical distance falls to about 4.28 eV. The other spin's edge lies about 4.35 eV lower.", "HSE06 puts the conduction bottom at Γ, so the electrons' masses may differ from these.", "HSE06 puts the valence top near k = (0.25, 0.14, 0), so the holes' masses may differ from these.", "The gap of these bands, 0.18 eV, is well under HSE06's, 0.72, but HSE06 can overstate the gaps of such compounds, so either may be the nearer.", "The real crystal may be a metal, without these band edges.", "The remaining notes are on the crystal's structure and ground state.", "Without a U, the gap in r²SCAN of a compound with moments on an open d shell can be several times too narrow."]}, "run_times": {"this_property": ["r²SCAN single point with band energies, 6 runs (34 atoms, 98 k-points, spin-polarised): from 30 s (bands at 1 k-point) to 4.9 min (bands at 320 k-points) on 16 vCPUs (AMD EPYC), summing to 17 min.", "BoltzTraP2, band interpolation and Boltzmann transport (34 atoms, 11 bands, 437 irreducible k-points): 7 s on 4 vCPUs (AMD EPYC).", "Together these used 4.6 vCPU-hours."]}}